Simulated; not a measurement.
{"material": "P6₄22 TaSi₂(10-10) on I4₁/amd TbVO₄(100)", "family": "metals on semiconductors and insulators", "design": {"substrate": "TbVO4", "film": "TaSi2", "fit": 1}, "method": "One abrupt interface between two stoichiometric slabs in vacuum, at 0 K, with the film strained to the substrate. Indices are on the axes of each space group's standard setting. Each crystal was relaxed beforehand in r²SCAN+rVV10 in VASP. The learned potential PET-MAD ranked its faces and endings, and with D3 chose the arrangement, and but for magnetic metals and some other magnets set the film's thinning and inner displacements and each slab's far face, which DFT holds as they are. r²SCAN+rVV10 in our DFT code (PAW, 480 eV, dipole correction) relaxed up to 6 Å on each side of the interface, and the same atoms of each slab alone, for up to three pairs of endings. The values are those of the pair with the highest work of separation less the cost of its two cuts, which is the potential's less what the bare slabs gain in DFT. Band edges are those of the unstrained bulk crystals in HSE06, plus any spin–orbit shift from r²SCAN in VASP, lined up by the atoms' potentials in each slab's middle, and followed to the interface along any field there.", "check_against_measurements": {"summary": "The barriers were compared with published measurements on 249 pairs, whatever face was measured and with a pair's two barriers related by its measured gap, and were 0.45 eV off for electrons and 0.53 for holes (root mean square), with the largest misses on wide gaps. Their differences between two substrates under one metal beat predicting none, though for electrons only narrowly without the gaps of over 5 eV, but those between two metals on one substrate didn't: they were 0.44 eV off against 0.38, though 70% of those measured at 0.2 eV or more had the right sign. The works were compared with those of 62 pairs, mostly from liquid drops on ceramics or glass and then raised by 28% (the median by which the solid metals' calculated surface energies exceed their liquids' measured surface tensions), and were 0.76 J/m² too high on average, most of all on nitrides, SiC and diamond, and their differences were worse than predicting none (1.04 against 0.54 J/m²). The dipole is unchecked. Where two metals' barriers were calculated to differ by 0.65 eV or more, the measured difference was typically a third of that, so a ranking of metals is the calculation's, and may not hold in real contacts. The 25 electron barriers that were calculated at 0.6 eV or less, with 1.5 eV or more for holes, were 0.5 eV too low on average. About a fifth of the library was added after this comparison: most of its magnets, ordered alloys and semimetals, every crystal of over 24 atoms, and those with Pr, Nd or a noble gas. Eleven electron barriers with those metals, seven of them Cr's, were then 0.77 eV off, or 0.43 without Cr on BN, which was 2.2 eV too low. Three more were stopped unfinished.", "properties": {"electron barrier": {"bar": "missed, with an error in a change of substrate of 0.63 eV, against a bar of 0.40 and 1.31 for predicting no change", "least_change_taken_as_resolved": "0.65 eV"}, "hole barrier": {"bar": "missed, with an error in a change of substrate of 0.80 eV, against a bar of 0.40 and 1.71 for predicting no change", "least_change_taken_as_resolved": "0.8 eV"}}, "failed": {"a barrier's change between two metals on one substrate": "an error of 0.44 eV, against a bar of 0.40 and 0.38 for predicting no change", "work of separation": "an error in a change of 1.04 J/m², against a bar of 0.45 and 0.54 for predicting no change"}}, "known_limit": "Against measurements of liquid metals on crystals with a gap, this method's works of separation did worse than predicting no change. They are those of ideal, clean faces, and can be many times the measured ones, above all on diamond, SiC and nitrides. Where our DFT code holds a lanthanide's 4f shell in the core, it uses pslibrary's PAW files with an added f projector. That projector was set by agreement with VASP, so a repeat in VASP isn't wholly independent.", "warnings": ["The 4f electrons of Tb are held in the core, as for a trivalent atom, by pslibrary's PAW files with an added f projector that was set by agreement with VASP.", "Nothing tests how far the two crystals would react in time, or whether this interface could be grown. Other faces, endings or oxygen contents can give very different values."], "caution": "Some of these results are doubtful; see the notes after them.", "substrate": {"formula": "TbVO4", "space_group": "I4_1/amd", "lattice_lengths_A": [7.128, 7.128, 6.293], "face": "(100)", "cells_in_the_ending": 1, "outer_planes_before_relaxing": "O₂, Tb₂V₂O₄ at 1.3 Å, O₂ at 2.6 Å", "on_the_relaxed_bare_face": "each element's outermost atom lies at a depth of 0.0 Å for O, 1.2 Å for V and 1.3 Å for Tb", "hse06_gap_eV": 4.46, "r2scan_rvv10_gap_without_spin_orbit_coupling_eV": 3.3, "spin_orbit_coupling_included": true, "bare_ionisation_energy_eV": 8.65, "bare_electron_affinity_eV": 4.19}, "film": {"formula": "TaSi2", "space_group": "P6_422", "lattice_lengths_A": [4.767, 4.767, 6.553], "face": "(10-10)", "cells_in_the_ending": 1, "outer_planes_before_relaxing": "Ta, Si₂ at 0.7 Å, Si at 1.3 Å, Ta₂ at 2.1 Å", "on_the_relaxed_bare_face": "each element's outermost atom lies at a depth of 0.0 Å for Ta and 0.3 Å for Si", "note": "The lattice lengths are the unstrained crystal's, and the bare levels the strained film's.", "bare_work_function_eV": 3.77}, "fit": "3 cells of TaSi₂(10-10) on 2 of TbVO₄(100), with [0001] along [001], in 89.7 Å² and 225 atoms; the film is strained by −0.3% and −4.0% in the plane and +1.2% along its normal", "values": {"electron_barrier_eV": 0.39, "hole_barrier_eV": 4.07, "work_of_separation_J_per_m2": 1.57, "shortest_distance_across_A": 1.96, "interface_dipole_eV": -0.81}, "standard_errors": {"electron_barrier_eV": 0.2, "hole_barrier_eV": 0.2, "interface_dipole_eV": 0.2}, "definitions": {"electron_barrier_eV": "The substrate's conduction edge less the Fermi level.", "hole_barrier_eV": "The Fermi level less the substrate's valence edge.", "work_of_separation_J_per_m2": "The energy to part the interface into two relaxed slabs, with the film still strained.", "shortest_distance_across_A": "The shortest distance between an atom of the substrate and one of the film.", "interface_dipole_eV": "How far joining raises the film's levels against the substrate's, from where a common vacuum level puts them.", "standard_errors": "Rough allowances for tied endings, a field in a slab, charge in r²SCAN's bands or a semimetal's gap on the k-mesh. They aren't statistical, and leave out the method's own error."}, "search": ["the learned potential PET-MAD, with D3's dispersion, relaxed 32 placings of 2 pairs of endings, and has a work of separation of 1.72 J/m² for this one", "TbVO₄ ends, before relaxing and in one cell of its face, in O₂, Tb₂V₂O₄ at 1.3 Å, O₂ at 2.6 Å", "TaSi₂ ends, before relaxing and in one cell of its face, in Ta, Si₂ at 0.7 Å, Si at 1.3 Å, Ta₂ at 2.1 Å", "TaSi₂ is chiral, and the search may have laid it in either hand", "the potential has no spin, and was given Y in place of Tb"], "other_endings": ["in the same DFT with TaSi₂ ending in Si₂, Si at 0.7 Å, Ta₂ at 1.4 Å, Si at 2.2 Å, which ranks 0.60 J/m² behind: electron barrier 0.39 eV, hole barrier 4.06 eV, dipole +0.02 eV and work of separation 0.99 J/m², with a bare work function of 4.61 eV for TaSi₂ and Si–O nearest across (its joined cell's furthest atom, of O, moved 0.45 Å; less sure, for charge in r²SCAN's own bands)"], "bonding": "shortest distance across 1.96 Å (Ta–O, the film's atom first); contacts within 1.17 times their covalent radii and 0.7 Å of both atoms' shortest: Ta–O 4.5 per nm² at 1.96–2.13 Å, Si–Tb 2.2 per nm² at 3.40 Å", "structure": {"cell_A": [[6.293, 0.0, 0.0], [0.0, 14.255, 0.0], [0.0, 0.0, 48.0]], "symbols": "O O Tb Tb V V O O O O O O O O Tb Tb V V O O O O O O O O Tb Tb V V O O O O O O O O Tb Tb V V O O O O O O O O Tb Tb V V O O O O O O O O Tb Tb V V O O O O O O O O Tb Tb V V O O O O O O O O Tb Tb V V O O O O O O O O Tb Tb V V O O O O O O O O Tb Tb V V O O O O O O O O Tb Tb V V O O O O O O O O Tb Tb V V O O O O O O Si Si Si Ta Ta Si Si Si Ta Si Si Si Ta Ta Si Si Si Ta Si Si Si Ta Ta Si Si Si Ta Si Si Si Ta Ta Si Si Si Ta Si Si Si Ta Ta Si Si Si Ta Si Si Si Ta Ta Si Si Si Ta Si Si Si Ta Ta Si Si Si Ta Si Si Si Ta Ta Si Si Si Ta Si Si Si Ta Ta Si Si Si Ta", "substrate_atoms": 144, "positions_from_the_learned_potential_A": [[5.13, 3.56, 7.27], [5.89, 0.0, 7.27], [1.53, 14.25, 8.59], [3.19, 3.56, 8.6], [6.29, 3.56, 8.46], [4.73, 14.25, 8.46], [1.14, 2.26, 8.41], [3.59, 1.3, 8.41], [1.14, 4.86, 8.4], [3.59, 5.82, 8.4], [5.79, 14.25, 9.84], [5.23, 3.56, 9.83], [2.04, 14.25, 10.77], [2.68, 3.56, 10.77], [4.73, 3.56, 12.06], [6.28, 14.25, 12.06], [3.15, 14.25, 12.08], [1.57, 3.56, 12.08], [4.24, 5.82, 12.09], [0.48, 4.87, 12.08], [4.24, 1.31, 12.08], [0.49, 2.25, 12.08], [2.67, 3.56, 13.38], [2.05, 0.0, 13.38], [5.2, 3.56, 14.31], [5.81, 0.0, 14.31], [1.57, 7.13, 15.63], [3.15, 3.56, 15.63], [0.0, 3.56, 15.63], [4.72, 0.0, 15.63], [1.09, 2.25, 15.63], [3.63, 1.31, 15.63], [1.09, 4.88, 15.63], [3.63, 5.81, 15.63], [5.81, 0.0, 16.94], [5.2, 3.56, 16.94], [2.05, 0.0, 17.88], [2.67, 3.56, 17.88], [4.72, 3.56, 19.19], [0.0, 0.0, 19.19], [3.15, 0.0, 19.19], [1.57, 3.56, 19.19], [4.24, 5.81, 19.19], [0.48, 4.88, 19.19], [4.24, 1.31, 19.19], [0.48, 2.25, 19.19], [2.67, 3.56, 20.51], [2.05, 0.0, 20.51], [5.2, 3.56, 21.44], [5.81, 0.0, 21.44], [1.56, 7.13, 22.66], [3.14, 3.57, 22.7], [6.28, 3.57, 22.75], [4.73, 14.25, 22.75], [1.09, 2.26, 22.8], [3.63, 1.31, 22.8], [1.09, 4.87, 22.76], [3.63, 5.82, 22.75], [5.84, 14.22, 24.07], [5.17, 3.61, 24.07], [2.06, 14.14, 25.06], [2.65, 3.69, 25.05], [4.75, 3.56, 26.25], [6.26, 0.01, 26.24], [3.13, 0.08, 26.36], [1.58, 3.5, 26.35], [4.37, 5.81, 26.18], [0.52, 4.85, 26.55], [4.27, 1.32, 26.12], [0.44, 2.26, 26.13], [2.77, 3.15, 27.61], [1.94, 0.43, 27.61], [5.13, 10.69, 7.27], [5.89, 7.13, 7.27], [1.53, 7.12, 8.59], [3.19, 10.69, 8.6], [6.29, 10.69, 8.46], [4.73, 7.12, 8.46], [1.14, 9.39, 8.41], [3.59, 8.43, 8.41], [1.14, 11.99, 8.4], [3.59, 12.95, 8.4], [5.79, 7.12, 9.84], [5.23, 10.69, 9.83], [2.04, 7.12, 10.77], [2.68, 10.69, 10.77], [4.73, 10.69, 12.06], [6.28, 7.13, 12.06], [3.15, 7.13, 12.08], [1.57, 10.69, 12.08], [4.24, 12.94, 12.09], [0.48, 12.0, 12.08], [4.24, 8.44, 12.08], [0.49, 9.38, 12.08], [2.67, 10.69, 13.38], [2.05, 7.13, 13.38], [5.2, 10.69, 14.31], [5.81, 7.13, 14.31], [1.57, 14.26, 15.63], [3.15, 10.69, 15.63], [0.0, 10.69, 15.63], [4.72, 7.13, 15.63], [1.09, 9.38, 15.63], [3.63, 8.44, 15.63], [1.09, 12.01, 15.63], [3.63, 12.94, 15.63], [5.81, 7.13, 16.94], [5.2, 10.69, 16.94], [2.05, 7.13, 17.88], [2.67, 10.69, 17.88], [4.72, 10.69, 19.19], [0.0, 7.13, 19.19], [3.15, 7.13, 19.19], [1.57, 10.69, 19.19], [4.24, 12.94, 19.19], [0.48, 12.01, 19.19], [4.24, 8.44, 19.19], [0.48, 9.38, 19.19], [2.67, 10.69, 20.51], [2.05, 7.13, 20.51], [5.2, 10.69, 21.44], [5.81, 7.13, 21.44], [1.58, 14.25, 22.7], [3.15, 10.69, 22.66], [0.0, 10.69, 22.75], [4.72, 7.13, 22.74], [1.09, 9.38, 22.76], [3.63, 8.44, 22.75], [1.09, 12.0, 22.75], [3.63, 12.95, 22.76], [5.82, 7.13, 24.07], [5.2, 10.69, 24.07], [2.05, 7.14, 24.91], [2.66, 10.68, 24.92], [4.62, 10.72, 26.24], [0.09, 7.11, 26.23], [3.27, 7.11, 26.11], [1.44, 10.72, 26.1], [4.19, 12.99, 26.56], [0.34, 12.02, 26.18], [4.29, 8.45, 26.29], [0.43, 9.37, 26.29], [2.54, 10.83, 27.47], [2.16, 7.01, 27.47], [4.23, 5.16, 40.72], [0.48, 3.19, 40.73], [2.35, 6.55, 40.26], [4.48, 2.91, 39.47], [0.22, 5.43, 39.47], [2.35, 4.17, 38.91], [0.26, 3.08, 38.04], [4.44, 5.26, 38.04], [2.35, 1.79, 37.4], [4.44, 3.02, 36.76], [0.27, 5.32, 36.75], [2.35, 4.17, 36.12], [4.45, 5.36, 35.35], [0.25, 2.98, 35.35], [2.35, 1.79, 34.6], [0.24, 5.42, 33.93], [4.45, 2.92, 33.92], [2.34, 4.16, 33.3], [4.44, 5.39, 32.59], [0.26, 2.94, 32.58], [2.33, 6.55, 32.05], [4.44, 2.97, 31.21], [0.26, 5.37, 31.23], [2.35, 4.17, 30.42], [0.15, 2.91, 29.7], [4.5, 5.38, 29.74], [2.36, 1.8, 29.17], [4.23, 9.91, 40.72], [0.48, 7.94, 40.73], [2.35, 11.3, 40.26], [4.48, 7.66, 39.47], [0.22, 10.18, 39.47], [2.35, 8.92, 38.91], [0.26, 7.83, 38.04], [4.44, 10.02, 38.04], [2.35, 6.55, 37.4], [4.44, 7.77, 36.76], [0.27, 10.07, 36.75], [2.35, 8.92, 36.12], [4.45, 10.11, 35.35], [0.25, 7.73, 35.35], [2.35, 6.54, 34.62], [0.25, 10.18, 33.94], [4.45, 7.67, 33.94], [2.35, 8.92, 33.31], [4.46, 10.14, 32.59], [0.24, 7.71, 32.59], [2.37, 11.3, 32.05], [4.41, 7.71, 31.23], [0.29, 10.13, 31.24], [2.35, 8.92, 30.41], [0.07, 7.67, 29.71], [4.64, 10.18, 29.71], [2.31, 6.56, 29.37], [4.23, 0.4, 40.72], [0.48, 12.69, 40.73], [2.35, 1.8, 40.26], [4.48, 12.41, 39.47], [0.22, 0.68, 39.47], [2.35, 13.67, 38.91], [0.26, 12.58, 38.04], [4.44, 0.51, 38.04], [2.35, 11.3, 37.4], [4.44, 12.53, 36.76], [0.27, 0.56, 36.75], [2.35, 13.67, 36.12], [4.45, 0.6, 35.35], [0.25, 12.48, 35.35], [2.35, 11.3, 34.62], [0.25, 0.67, 33.92], [4.46, 12.42, 33.93], [2.36, 13.68, 33.3], [4.44, 0.65, 32.57], [0.27, 12.45, 32.59], [2.35, 1.8, 31.96], [4.44, 12.47, 31.23], [0.27, 0.61, 31.21], [2.36, 13.68, 30.42], [0.21, 12.45, 29.75], [4.56, 0.67, 29.69], [2.4, 11.28, 29.36]], "relaxed_positions_A": [[5.13, 3.56, 7.27], [5.89, 0.0, 7.27], [1.53, 14.25, 8.59], [3.19, 3.56, 8.6], [6.29, 3.56, 8.46], [4.73, 14.25, 8.46], [1.14, 2.26, 8.41], [3.59, 1.3, 8.41], [1.14, 4.86, 8.4], [3.59, 5.82, 8.4], [5.79, 14.25, 9.84], [5.23, 3.56, 9.83], [2.04, 14.25, 10.77], [2.68, 3.56, 10.77], [4.73, 3.56, 12.06], [6.28, 14.25, 12.06], [3.15, 14.25, 12.08], [1.57, 3.56, 12.08], [4.24, 5.82, 12.09], [0.48, 4.87, 12.08], [4.24, 1.31, 12.08], [0.49, 2.25, 12.08], [2.67, 3.56, 13.38], [2.05, 0.0, 13.38], [5.2, 3.56, 14.31], [5.81, 0.0, 14.31], [1.57, 7.13, 15.63], [3.15, 3.56, 15.63], [0.0, 3.56, 15.63], [4.72, 0.0, 15.63], [1.09, 2.25, 15.63], [3.63, 1.31, 15.63], [1.09, 4.88, 15.63], [3.63, 5.81, 15.63], [5.81, 0.0, 16.94], [5.2, 3.56, 16.94], [2.05, 0.0, 17.88], [2.67, 3.56, 17.88], [4.72, 3.56, 19.19], [0.0, 0.0, 19.19], [3.15, 0.0, 19.19], [1.57, 3.56, 19.19], [4.24, 5.81, 19.19], [0.48, 4.88, 19.19], [4.24, 1.31, 19.19], [0.48, 2.25, 19.19], [2.67, 3.56, 20.51], [2.05, 0.0, 20.51], [5.2, 3.56, 21.44], [5.81, 0.0, 21.44], [1.56, 7.13, 22.71], [3.13, 3.57, 22.77], [6.28, 3.57, 22.76], [4.73, 14.25, 22.76], [1.08, 2.25, 22.8], [3.64, 1.31, 22.8], [1.08, 4.87, 22.75], [3.62, 5.82, 22.74], [5.84, 14.21, 24.07], [5.17, 3.61, 24.07], [2.06, 14.12, 25.07], [2.66, 3.7, 25.07], [4.76, 3.55, 26.28], [6.25, 0.02, 26.28], [3.13, 0.09, 26.39], [1.59, 3.49, 26.38], [4.38, 5.82, 26.18], [0.52, 4.82, 26.59], [4.27, 1.32, 26.08], [0.45, 2.26, 26.08], [2.8, 3.14, 27.62], [1.92, 0.44, 27.62], [5.13, 10.69, 7.27], [5.89, 7.13, 7.27], [1.53, 7.12, 8.59], [3.19, 10.69, 8.6], [6.29, 10.69, 8.46], [4.73, 7.12, 8.46], [1.14, 9.39, 8.41], [3.59, 8.43, 8.41], [1.14, 11.99, 8.4], [3.59, 12.95, 8.4], [5.79, 7.12, 9.84], [5.23, 10.69, 9.83], [2.04, 7.12, 10.77], [2.68, 10.69, 10.77], [4.73, 10.69, 12.06], [6.28, 7.13, 12.06], [3.15, 7.13, 12.08], [1.57, 10.69, 12.08], [4.24, 12.94, 12.09], [0.48, 12.0, 12.08], [4.24, 8.44, 12.08], [0.49, 9.38, 12.08], [2.67, 10.69, 13.38], [2.05, 7.13, 13.38], [5.2, 10.69, 14.31], [5.81, 7.13, 14.31], [1.57, 14.26, 15.63], [3.15, 10.69, 15.63], [0.0, 10.69, 15.63], [4.72, 7.13, 15.63], [1.09, 9.38, 15.63], [3.63, 8.44, 15.63], [1.09, 12.01, 15.63], [3.63, 12.94, 15.63], [5.81, 7.13, 16.94], [5.2, 10.69, 16.94], [2.05, 7.13, 17.88], [2.67, 10.69, 17.88], [4.72, 10.69, 19.19], [0.0, 7.13, 19.19], [3.15, 7.13, 19.19], [1.57, 10.69, 19.19], [4.24, 12.94, 19.19], [0.48, 12.01, 19.19], [4.24, 8.44, 19.19], [0.48, 9.38, 19.19], [2.67, 10.69, 20.51], [2.05, 7.13, 20.51], [5.2, 10.69, 21.44], [5.81, 7.13, 21.44], [1.59, 14.25, 22.77], [3.16, 10.69, 22.71], [0.0, 10.7, 22.75], [4.72, 7.13, 22.75], [1.09, 9.38, 22.75], [3.63, 8.44, 22.75], [1.1, 12.0, 22.74], [3.64, 12.95, 22.75], [5.8, 7.13, 24.08], [5.21, 10.69, 24.08], [2.03, 7.14, 24.93], [2.69, 10.69, 24.93], [4.62, 10.73, 26.3], [0.09, 7.1, 26.3], [3.26, 7.11, 26.12], [1.45, 10.72, 26.12], [4.19, 13.01, 26.59], [0.33, 12.01, 26.18], [4.28, 8.46, 26.31], [0.43, 9.37, 26.31], [2.52, 10.9, 27.48], [2.2, 6.93, 27.48], [4.24, 5.16, 40.86], [0.49, 3.19, 40.87], [2.36, 6.55, 40.39], [4.49, 2.91, 39.61], [0.23, 5.43, 39.61], [2.36, 4.17, 39.05], [0.27, 3.07, 38.18], [4.44, 5.26, 38.18], [2.35, 1.79, 37.54], [4.44, 3.02, 36.89], [0.27, 5.32, 36.89], [2.36, 4.17, 36.26], [4.46, 5.35, 35.48], [0.25, 2.98, 35.49], [2.36, 1.79, 34.7], [0.24, 5.42, 34.03], [4.46, 2.92, 34.03], [2.35, 4.16, 33.4], [4.43, 5.43, 32.72], [0.27, 2.9, 32.69], [2.33, 6.53, 32.15], [4.45, 3.01, 31.3], [0.23, 5.33, 31.32], [2.33, 4.16, 30.48], [0.13, 2.79, 29.71], [4.48, 5.49, 29.81], [2.36, 1.79, 29.21], [4.24, 9.91, 40.86], [0.49, 7.94, 40.87], [2.36, 11.3, 40.39], [4.49, 7.66, 39.61], [0.23, 10.18, 39.61], [2.36, 8.92, 39.05], [0.27, 7.83, 38.18], [4.44, 10.01, 38.18], [2.35, 6.54, 37.54], [4.44, 7.77, 36.89], [0.27, 10.07, 36.89], [2.36, 8.92, 36.26], [4.46, 10.11, 35.48], [0.25, 7.73, 35.49], [2.35, 6.54, 34.72], [0.25, 10.17, 34.04], [4.46, 7.67, 34.04], [2.36, 8.92, 33.41], [4.45, 10.16, 32.71], [0.26, 7.67, 32.71], [2.38, 11.31, 32.15], [4.42, 7.74, 31.35], [0.29, 10.1, 31.35], [2.36, 8.92, 30.48], [-0.04, 7.48, 29.68], [4.75, 10.35, 29.68], [2.27, 6.59, 29.41], [4.24, 0.4, 40.86], [0.49, 12.69, 40.87], [2.36, 1.8, 40.39], [4.49, 12.41, 39.61], [0.23, 0.68, 39.61], [2.36, 13.67, 39.05], [0.27, 12.58, 38.18], [4.44, 0.51, 38.18], [2.35, 11.3, 37.54], [4.44, 12.52, 36.89], [0.27, 0.56, 36.89], [2.36, 13.67, 36.26], [4.46, 0.6, 35.48], [0.25, 12.48, 35.49], [2.36, 11.3, 34.72], [0.25, 0.66, 34.03], [4.47, 12.42, 34.03], [2.37, 13.68, 33.4], [4.45, 0.68, 32.69], [0.29, 12.41, 32.72], [2.36, 1.79, 32.07], [4.48, 12.51, 31.32], [0.26, 0.57, 31.3], [2.38, 13.67, 30.48], [0.24, 12.35, 29.81], [4.58, 0.79, 29.71], [2.44, 11.25, 29.41]], "largest_force_eV_per_A": 0.023}, "notes_on_the_results": {"warnings": ["The Fermi level has reached r²SCAN's own conduction band, whose carriers hold it back, so the barriers are less sure. The edges are read just behind the relaxed atoms."]}, "run_times": ["structure search with the learned potential PET-MAD and D3 (225 atoms): 353 s on 16 vCPUs (Intel Xeon).", "r²SCAN+rVV10 potentials and edges of a bulk crystal in our DFT code (12 atoms): 8 s on 16 vCPUs (AMD EPYC).", "HSE06 band edges of a bulk crystal in our DFT code (12 atoms): 52 s on 16 vCPUs (AMD EPYC).", "r²SCAN+rVV10 relaxation of a slab in our DFT code, 5 runs (81 to 225 atoms): 100 to 1,227 s each on 16 vCPUs (Intel Xeon).", "r²SCAN+rVV10 single point of a slab in our DFT code, 5 runs (81 to 225 atoms): 53 to 483 s each on 16 vCPUs (Intel Xeon)."]}